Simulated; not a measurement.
{"material": "I4₁/amd Sn(100) on Fd-3m MgAl₂O₄(110)", "family": "metals on semiconductors and insulators", "design": {"substrate": "MgAl2O4", "film": "Sn", "fit": 1}, "method": "One abrupt interface between two stoichiometric slabs in vacuum, at 0 K, with the film strained to the substrate. Indices are on the axes of each space group's standard setting. Each crystal was relaxed beforehand in r²SCAN+rVV10 in VASP. The learned potential PET-MAD ranked its faces and endings, and with D3 chose the arrangement, and but for magnetic metals and some other magnets set the film's thinning and inner displacements and each slab's far face, which DFT holds as they are. r²SCAN+rVV10 in our DFT code (PAW, 480 eV, dipole correction) relaxed up to 6 Å on each side of the interface, and the same atoms of each slab alone, for up to three pairs of endings. The values are those of the pair with the highest work of separation less the cost of its two cuts, which is the potential's less what the bare slabs gain in DFT. Band edges are those of the unstrained bulk crystals in HSE06, plus any spin–orbit shift from r²SCAN in VASP, lined up by the atoms' potentials in each slab's middle, and followed to the interface along any field there.", "check_against_measurements": {"summary": "The barriers were compared with published measurements on 249 pairs, whatever face was measured and with a pair's two barriers related by its measured gap, and were 0.45 eV off for electrons and 0.53 for holes (root mean square), with the largest misses on wide gaps. Their differences between two substrates under one metal beat predicting none, though for electrons only narrowly without the gaps of over 5 eV, but those between two metals on one substrate didn't: they were 0.44 eV off against 0.38, though 70% of those measured at 0.2 eV or more had the right sign. The works were compared with those of 62 pairs, mostly from liquid drops on ceramics or glass and then raised by 28% (the median by which the solid metals' calculated surface energies exceed their liquids' measured surface tensions), and were 0.76 J/m² too high on average, most of all on nitrides, SiC and diamond, and their differences were worse than predicting none (1.04 against 0.54 J/m²). The dipole is unchecked. Where two metals' barriers were calculated to differ by 0.65 eV or more, the measured difference was typically a third of that, so a ranking of metals is the calculation's, and may not hold in real contacts. The 25 electron barriers that were calculated at 0.6 eV or less, with 1.5 eV or more for holes, were 0.5 eV too low on average. About a fifth of the library was added after this comparison: most of its magnets, ordered alloys and semimetals, every crystal of over 24 atoms, and those with Pr, Nd or a noble gas. Eleven electron barriers with those metals, seven of them Cr's, were then 0.77 eV off, or 0.43 without Cr on BN, which was 2.2 eV too low. Three more were stopped unfinished.", "properties": {"electron barrier": {"bar": "missed, with an error in a change of substrate of 0.63 eV, against a bar of 0.40 and 1.31 for predicting no change", "least_change_taken_as_resolved": "0.65 eV"}, "hole barrier": {"bar": "missed, with an error in a change of substrate of 0.80 eV, against a bar of 0.40 and 1.71 for predicting no change", "least_change_taken_as_resolved": "0.8 eV"}}, "failed": {"a barrier's change between two metals on one substrate": "an error of 0.44 eV, against a bar of 0.40 and 0.38 for predicting no change", "work of separation": "an error in a change of 1.04 J/m², against a bar of 0.45 and 0.54 for predicting no change"}}, "known_limit": "An outer plane is only partly filled on MgAl₂O₄(110) (which keeps AlO of a plane of Al₂O₂). Such a face's bare levels may be far from a real surface's, and so may the line-up where the crystals hardly bond. Against measurements of liquid metals on crystals with a gap, this method's works of separation did worse than predicting no change. They are those of ideal, clean faces, and can be many times the measured ones, above all on diamond, SiC and nitrides. Our DFT code often warns that a k-mesh, which is shifted off Γ, lacks the crystal's symmetry. For 107 bulk crystals with that warning, the HSE06 gaps were within 0.1 eV of VASP's. Its effect on the slabs is untested.", "warnings": ["Nothing tests whether the two crystals would react, or whether this interface could be grown. Other faces, endings or oxygen contents can give very different values."], "caution": "Some of these results are doubtful; see the notes after them.", "substrate": {"formula": "MgAl2O4", "space_group": "Fd-3m", "lattice_lengths_A": [8.062, 8.062, 8.062], "face": "(110)", "cells_in_the_ending": 1, "outer_planes_before_relaxing": "AlO, O at 0.3 Å, Mg₂Al₂O₄ at 1.6 Å, Al₂O₂ at 2.9 Å", "hse06_gap_eV": 7.27, "r2scan_rvv10_gap_without_spin_orbit_coupling_eV": 6.22, "spin_orbit_coupling_included": false, "bare_ionisation_energy_eV": 8.06, "bare_electron_affinity_eV": 0.79}, "film": {"formula": "Sn", "space_group": "I4_1/amd", "lattice_lengths_A": [5.836, 5.836, 3.185], "face": "(100)", "cells_in_the_ending": 1, "outer_planes_before_relaxing": "Sn₂, Sn₂ at 2.9 Å", "note": "The lattice lengths are the unstrained crystal's, and the bare levels the strained film's.", "bare_work_function_eV": 4.19}, "fit": "5 cells of Sn(100) on 2 of MgAl₂O₄(110), with [010] along [1-10], in 91.9 Å² and 236 atoms; the film is strained by +1.2% and −2.3% in the plane and +0.9% along its normal", "values": {"electron_barrier_eV": 3.44, "hole_barrier_eV": 3.83, "work_of_separation_J_per_m2": 0.64, "shortest_distance_across_A": 2.18, "interface_dipole_eV": -0.03}, "standard_errors": {}, "definitions": {"electron_barrier_eV": "The substrate's conduction edge less the Fermi level.", "hole_barrier_eV": "The Fermi level less the substrate's valence edge.", "work_of_separation_J_per_m2": "The energy to part the interface into two relaxed slabs, with the film still strained.", "shortest_distance_across_A": "The shortest distance between an atom of the substrate and one of the film.", "interface_dipole_eV": "How far joining raises the film's levels against the substrate's, from where a common vacuum level puts them."}, "search": ["the learned potential PET-MAD, with D3's dispersion, relaxed 32 placings, and has a work of separation of 0.65 J/m² for this one", "MgAl₂O₄ ends, before relaxing and in one cell of its face, in AlO, O at 0.3 Å, Mg₂Al₂O₄ at 1.6 Å, Al₂O₂ at 2.9 Å", "Sn ends, before relaxing and in one cell of its face, in Sn₂, Sn₂ at 2.9 Å"], "other_endings": [], "bonding": "shortest distance across 2.18 Å (Sn–O, the film's atom first); contacts within 1.17 times their covalent radii and 0.7 Å of both atoms' shortest: Sn–O 2.2 per nm² at 2.18–2.20 Å, Sn–Al 3.3 per nm² at 2.85–3.03 Å", "structure": {"cell_A": [[5.7, 0.0, 0.0], [0.0, 16.123, 0.0], [0.0, 0.0, 44.8]], "symbols": "O Al O Mg Mg Al Al O O O O O O Al Al O O Mg Mg Al Al O O O O O O Al Al O O Mg Mg Al Al O O O O O O Al Al O O Mg Mg Al Al O O O O O O Al Al O O Mg Mg Al Al O O O O O O Al Al O O Mg Mg Al Al O O O O O O Al Al O O Mg Mg Al Al O O O O O Al O O Al O Mg Mg Al Al O O O O O O Al Al O O Mg Mg Al Al O O O O O O Al Al O O Mg Mg Al Al O O O O O O Al Al O O Mg Mg Al Al O O O O O O Al Al O O Mg Mg Al Al O O O O O O Al Al O O Mg Mg Al Al O O O O O O Al Al O O Mg Mg Al Al O O O O O Al O Sn Sn Sn Sn Sn Sn Sn Sn Sn Sn Sn Sn Sn Sn Sn Sn Sn Sn Sn Sn Sn Sn Sn Sn Sn Sn Sn Sn Sn Sn Sn Sn Sn Sn Sn Sn Sn Sn Sn Sn", "substrate_atoms": 196, "positions_from_the_learned_potential_A": [[3.7, 4.55, 6.95], [3.01, 3.0, 7.28], [2.93, 1.2, 7.16], [2.95, 5.98, 8.15], [5.48, 4.13, 8.2], [1.57, 0.89, 8.43], [4.17, 0.88, 8.57], [4.21, 2.74, 8.62], [4.38, 7.2, 8.47], [1.48, 2.97, 8.21], [1.4, 7.17, 8.36], [2.78, 1.15, 9.77], [0.07, 0.91, 9.49], [0.06, 6.99, 9.64], [2.87, 3.04, 9.92], [2.86, 4.9, 9.9], [0.0, 5.12, 9.87], [0.01, 1.99, 11.16], [2.85, 16.04, 11.26], [4.29, 5.06, 11.19], [1.42, 5.05, 11.18], [1.26, 6.92, 11.18], [1.56, 3.14, 11.21], [4.46, 6.94, 11.2], [4.14, 3.13, 11.26], [5.7, 5.15, 12.47], [2.85, 4.93, 12.47], [2.85, 3.02, 12.62], [5.7, 7.05, 12.62], [0.0, 0.9, 12.77], [2.85, 1.12, 12.77], [2.85, 6.05, 14.05], [5.7, 4.03, 14.05], [1.43, 1.01, 14.05], [4.28, 1.01, 14.05], [4.12, 2.91, 14.05], [4.43, 7.16, 14.05], [1.58, 2.91, 14.05], [1.27, 7.16, 14.05], [2.85, 1.12, 15.32], [5.7, 0.9, 15.32], [0.0, 7.05, 15.47], [2.85, 3.02, 15.47], [2.85, 4.93, 15.62], [5.7, 5.15, 15.62], [5.7, 2.02, 16.9], [2.85, 0.0, 16.9], [4.28, 5.04, 16.9], [1.43, 5.04, 16.9], [1.27, 6.95, 16.9], [1.58, 3.13, 16.9], [4.43, 6.95, 16.9], [4.12, 3.13, 16.9], [0.0, 5.15, 18.17], [2.85, 4.93, 18.17], [2.85, 3.02, 18.32], [0.0, 7.05, 18.32], [5.7, 0.9, 18.47], [2.85, 1.12, 18.47], [2.85, 6.05, 19.75], [0.0, 4.03, 19.75], [1.43, 1.01, 19.75], [4.28, 1.01, 19.75], [4.12, 2.91, 19.75], [4.43, 7.16, 19.75], [1.58, 2.91, 19.75], [1.27, 7.16, 19.75], [2.85, 1.12, 21.02], [0.0, 0.9, 21.02], [0.0, 7.05, 21.17], [2.85, 3.02, 21.17], [2.85, 4.93, 21.32], [0.0, 5.15, 21.32], [0.01, 2.02, 22.6], [2.87, 16.04, 22.52], [4.28, 5.05, 22.6], [1.42, 5.05, 22.6], [1.24, 6.93, 22.6], [1.59, 3.13, 22.57], [4.44, 6.93, 22.59], [4.15, 3.15, 22.58], [0.0, 5.11, 23.92], [2.83, 4.92, 23.89], [2.88, 3.05, 23.94], [5.66, 6.99, 24.12], [0.08, 0.93, 24.25], [2.96, 1.15, 24.0], [2.72, 6.05, 25.53], [0.19, 4.06, 25.57], [1.64, 0.86, 25.24], [4.26, 0.96, 25.26], [4.18, 2.98, 25.46], [4.27, 7.17, 25.33], [1.57, 2.7, 25.34], [1.25, 7.25, 25.37], [3.0, 1.11, 26.62], [2.78, 3.02, 26.69], [1.9, 4.68, 26.76], [3.7, 12.61, 6.95], [3.01, 11.06, 7.28], [2.93, 9.26, 7.16], [2.95, 14.05, 8.15], [5.48, 12.19, 8.2], [1.57, 8.95, 8.43], [4.17, 8.94, 8.57], [4.21, 10.8, 8.62], [4.38, 15.27, 8.47], [1.48, 11.03, 8.21], [1.4, 15.23, 8.36], [2.78, 9.21, 9.77], [0.07, 8.97, 9.49], [0.06, 15.05, 9.64], [2.87, 11.1, 9.92], [2.86, 12.96, 9.9], [0.0, 13.18, 9.87], [0.01, 10.05, 11.16], [2.85, 7.97, 11.26], [4.29, 13.12, 11.19], [1.42, 13.11, 11.18], [1.26, 14.99, 11.18], [1.56, 11.2, 11.21], [4.46, 15.0, 11.2], [4.14, 11.19, 11.26], [5.7, 13.21, 12.47], [2.85, 12.99, 12.47], [2.85, 11.08, 12.62], [5.7, 15.12, 12.62], [0.0, 8.96, 12.77], [2.85, 9.18, 12.77], [2.85, 14.11, 14.05], [5.7, 12.09, 14.05], [1.43, 9.07, 14.05], [4.28, 9.07, 14.05], [4.12, 10.98, 14.05], [4.43, 15.22, 14.05], [1.58, 10.98, 14.05], [1.27, 15.22, 14.05], [2.85, 9.18, 15.32], [5.7, 8.96, 15.32], [0.0, 15.12, 15.47], [2.85, 11.08, 15.47], [2.85, 12.99, 15.62], [5.7, 13.21, 15.62], [5.7, 10.08, 16.9], [2.85, 8.06, 16.9], [4.28, 13.1, 16.9], [1.43, 13.1, 16.9], [1.27, 15.01, 16.9], [1.58, 11.19, 16.9], [4.43, 15.01, 16.9], [4.12, 11.19, 16.9], [0.0, 13.21, 18.17], [2.85, 12.99, 18.17], [2.85, 11.08, 18.32], [0.0, 15.12, 18.32], [5.7, 8.96, 18.47], [2.85, 9.18, 18.47], [2.85, 14.11, 19.75], [0.0, 12.09, 19.75], [1.43, 9.07, 19.75], [4.28, 9.07, 19.75], [4.12, 10.98, 19.75], [4.43, 15.22, 19.75], [1.58, 10.98, 19.75], [1.27, 15.22, 19.75], [2.85, 9.18, 21.02], [0.0, 8.96, 21.02], [0.0, 15.12, 21.17], [2.85, 11.08, 21.17], [2.85, 12.99, 21.32], [0.0, 13.21, 21.32], [5.69, 10.07, 22.61], [2.83, 7.98, 22.52], [4.28, 13.11, 22.59], [1.42, 13.11, 22.6], [1.27, 14.99, 22.6], [1.55, 11.22, 22.57], [4.46, 14.99, 22.6], [4.12, 11.2, 22.57], [5.7, 13.18, 23.93], [2.86, 12.99, 23.88], [2.82, 11.12, 23.93], [0.04, 15.05, 24.12], [5.63, 9.0, 24.26], [2.74, 9.23, 23.98], [2.98, 14.1, 25.51], [5.52, 12.12, 25.58], [1.46, 9.01, 25.26], [4.06, 8.93, 25.23], [4.14, 10.79, 25.31], [4.44, 15.32, 25.37], [1.51, 11.04, 25.44], [1.43, 15.23, 25.35], [2.75, 9.17, 26.57], [2.9, 11.04, 26.67], [3.7, 12.74, 26.79], [1.23, 5.37, 37.85], [4.08, 3.41, 37.85], [4.08, 3.81, 34.89], [1.23, 4.95, 34.89], [1.28, 5.36, 32.02], [4.05, 3.36, 31.89], [4.28, 3.77, 29.0], [1.42, 5.21, 28.8], [1.23, 8.59, 37.85], [4.08, 6.64, 37.85], [4.08, 7.03, 34.89], [1.23, 8.18, 34.89], [1.26, 8.6, 31.97], [4.13, 6.59, 31.89], [4.26, 6.98, 28.95], [1.4, 8.37, 28.99], [1.23, 11.81, 37.85], [4.08, 9.86, 37.85], [4.08, 10.25, 34.89], [1.23, 11.4, 34.89], [1.24, 11.82, 31.88], [4.1, 9.79, 31.99], [4.22, 10.12, 29.14], [1.19, 11.58, 28.97], [1.23, 15.04, 37.85], [4.08, 13.09, 37.85], [4.08, 13.48, 34.89], [1.23, 14.62, 34.89], [1.19, 15.03, 31.87], [4.07, 13.03, 32.0], [3.96, 13.43, 28.81], [1.07, 14.84, 28.92], [1.23, 2.14, 37.85], [4.08, 0.19, 37.85], [4.08, 0.58, 34.89], [1.23, 1.73, 34.89], [1.2, 2.15, 31.9], [4.04, 0.14, 31.96], [3.8, 0.49, 28.75], [0.99, 1.89, 29.0]], "relaxed_positions_A": [[3.7, 4.55, 6.95], [3.01, 3.0, 7.28], [2.93, 1.2, 7.16], [2.95, 5.98, 8.15], [5.48, 4.13, 8.2], [1.57, 0.89, 8.43], [4.17, 0.88, 8.57], [4.21, 2.74, 8.62], [4.38, 7.2, 8.47], [1.48, 2.97, 8.21], [1.4, 7.17, 8.36], [2.78, 1.15, 9.77], [0.07, 0.91, 9.49], [0.06, 6.99, 9.64], [2.87, 3.04, 9.92], [2.86, 4.9, 9.9], [0.0, 5.12, 9.87], [0.01, 1.99, 11.16], [2.85, 16.04, 11.26], [4.29, 5.06, 11.19], [1.42, 5.05, 11.18], [1.26, 6.92, 11.18], [1.56, 3.14, 11.21], [4.46, 6.94, 11.2], [4.14, 3.13, 11.26], [5.7, 5.15, 12.47], [2.85, 4.93, 12.47], [2.85, 3.02, 12.62], [5.7, 7.05, 12.62], [0.0, 0.9, 12.77], [2.85, 1.12, 12.77], [2.85, 6.05, 14.05], [5.7, 4.03, 14.05], [1.43, 1.01, 14.05], [4.28, 1.01, 14.05], [4.12, 2.91, 14.05], [4.43, 7.16, 14.05], [1.58, 2.91, 14.05], [1.27, 7.16, 14.05], [2.85, 1.12, 15.32], [5.7, 0.9, 15.32], [0.0, 7.05, 15.47], [2.85, 3.02, 15.47], [2.85, 4.93, 15.62], [5.7, 5.15, 15.62], [5.7, 2.02, 16.9], [2.85, 0.0, 16.9], [4.28, 5.04, 16.9], [1.43, 5.04, 16.9], [1.27, 6.95, 16.9], [1.58, 3.13, 16.9], [4.43, 6.95, 16.9], [4.12, 3.13, 16.9], [0.0, 5.15, 18.17], [2.85, 4.93, 18.17], [2.85, 3.02, 18.32], [0.0, 7.05, 18.32], [5.7, 0.9, 18.47], [2.85, 1.12, 18.47], [2.85, 6.05, 19.75], [0.0, 4.03, 19.75], [1.43, 1.01, 19.75], [4.28, 1.01, 19.75], [4.12, 2.91, 19.75], [4.43, 7.16, 19.75], [1.58, 2.91, 19.75], [1.27, 7.16, 19.75], [2.85, 1.12, 21.02], [0.0, 0.9, 21.02], [0.0, 7.05, 21.17], [2.85, 3.02, 21.17], [2.85, 4.93, 21.32], [0.0, 5.15, 21.32], [0.01, 2.01, 22.62], [2.87, 16.04, 22.53], [4.28, 5.05, 22.61], [1.42, 5.05, 22.6], [1.24, 6.93, 22.6], [1.58, 3.14, 22.57], [4.44, 6.93, 22.59], [4.14, 3.15, 22.58], [0.0, 5.11, 23.92], [2.83, 4.92, 23.89], [2.87, 3.05, 23.94], [5.66, 7.0, 24.13], [0.05, 0.93, 24.27], [2.96, 1.16, 24.0], [2.72, 6.04, 25.56], [0.18, 4.07, 25.57], [1.63, 0.87, 25.25], [4.23, 0.94, 25.29], [4.17, 3.0, 25.45], [4.27, 7.17, 25.33], [1.55, 2.73, 25.31], [1.26, 7.25, 25.38], [2.93, 1.12, 26.59], [2.76, 2.99, 26.68], [1.9, 4.65, 26.8], [3.7, 12.61, 6.95], [3.01, 11.06, 7.28], [2.93, 9.26, 7.16], [2.95, 14.05, 8.15], [5.48, 12.19, 8.2], [1.57, 8.95, 8.43], [4.17, 8.94, 8.57], [4.21, 10.8, 8.62], [4.38, 15.27, 8.47], [1.48, 11.03, 8.21], [1.4, 15.23, 8.36], [2.78, 9.21, 9.77], [0.07, 8.97, 9.49], [0.06, 15.05, 9.64], [2.87, 11.1, 9.92], [2.86, 12.96, 9.9], [0.0, 13.18, 9.87], [0.01, 10.05, 11.16], [2.85, 7.97, 11.26], [4.29, 13.12, 11.19], [1.42, 13.11, 11.18], [1.26, 14.99, 11.18], [1.56, 11.2, 11.21], [4.46, 15.0, 11.2], [4.14, 11.19, 11.26], [5.7, 13.21, 12.47], [2.85, 12.99, 12.47], [2.85, 11.08, 12.62], [5.7, 15.12, 12.62], [0.0, 8.96, 12.77], [2.85, 9.18, 12.77], [2.85, 14.11, 14.05], [5.7, 12.09, 14.05], [1.43, 9.07, 14.05], [4.28, 9.07, 14.05], [4.12, 10.98, 14.05], [4.43, 15.22, 14.05], [1.58, 10.98, 14.05], [1.27, 15.22, 14.05], [2.85, 9.18, 15.32], [5.7, 8.96, 15.32], [0.0, 15.12, 15.47], [2.85, 11.08, 15.47], [2.85, 12.99, 15.62], [5.7, 13.21, 15.62], [5.7, 10.08, 16.9], [2.85, 8.06, 16.9], [4.28, 13.1, 16.9], [1.43, 13.1, 16.9], [1.27, 15.01, 16.9], [1.58, 11.19, 16.9], [4.43, 15.01, 16.9], [4.12, 11.19, 16.9], [0.0, 13.21, 18.17], [2.85, 12.99, 18.17], [2.85, 11.08, 18.32], [0.0, 15.12, 18.32], [5.7, 8.96, 18.47], [2.85, 9.18, 18.47], [2.85, 14.11, 19.75], [0.0, 12.09, 19.75], [1.43, 9.07, 19.75], [4.28, 9.07, 19.75], [4.12, 10.98, 19.75], [4.43, 15.22, 19.75], [1.58, 10.98, 19.75], [1.27, 15.22, 19.75], [2.85, 9.18, 21.02], [0.0, 8.96, 21.02], [0.0, 15.12, 21.17], [2.85, 11.08, 21.17], [2.85, 12.99, 21.32], [0.0, 13.21, 21.32], [5.69, 10.07, 22.62], [2.83, 7.98, 22.53], [4.28, 13.11, 22.6], [1.42, 13.11, 22.61], [1.26, 15.0, 22.59], [1.55, 11.22, 22.57], [4.46, 14.99, 22.6], [4.12, 11.2, 22.57], [5.69, 13.18, 23.92], [2.86, 12.99, 23.89], [2.82, 11.11, 23.94], [0.03, 15.06, 24.13], [5.64, 9.0, 24.27], [2.74, 9.22, 23.99], [2.96, 14.1, 25.55], [5.52, 12.14, 25.58], [1.47, 9.01, 25.28], [4.07, 8.93, 25.25], [4.14, 10.81, 25.32], [4.43, 15.3, 25.38], [1.51, 11.05, 25.44], [1.42, 15.23, 25.34], [2.77, 9.19, 26.58], [2.9, 11.04, 26.67], [3.68, 12.72, 26.84], [1.25, 5.26, 37.9], [4.11, 3.31, 37.9], [4.11, 3.7, 34.95], [1.25, 4.85, 34.95], [1.28, 5.27, 32.04], [4.1, 3.3, 31.9], [4.28, 3.61, 29.01], [1.43, 5.14, 28.89], [1.25, 8.49, 37.9], [4.11, 6.54, 37.9], [4.11, 6.93, 34.95], [1.25, 8.07, 34.95], [1.25, 8.49, 32.01], [4.15, 6.51, 31.93], [4.23, 6.8, 29.01], [1.35, 8.3, 29.09], [1.25, 11.71, 37.9], [4.11, 9.76, 37.9], [4.11, 10.15, 34.95], [1.25, 11.3, 34.95], [1.24, 11.73, 31.87], [4.11, 9.69, 32.03], [4.19, 9.94, 29.17], [1.14, 11.57, 28.96], [1.25, 14.94, 37.9], [4.11, 12.99, 37.9], [4.11, 13.38, 34.95], [1.25, 14.52, 34.95], [1.22, 14.93, 31.92], [4.09, 12.95, 32.03], [3.99, 13.3, 28.91], [1.13, 14.79, 28.98], [1.25, 2.04, 37.9], [4.11, 0.09, 37.9], [4.11, 0.48, 34.95], [1.25, 1.62, 34.95], [1.23, 2.05, 31.96], [4.09, 0.02, 32.02], [3.96, 0.32, 29.1], [1.14, 1.81, 29.08]], "largest_force_eV_per_A": 0.066}, "notes_on_the_results": {"warnings": ["In the joined cell, through much of the slab of Sn, some distances between neighbours have changed by about 0.3 Å beyond any strain, so it may no longer have the structure that is named."]}, "run_times": ["structure search with the learned potential PET-MAD and D3 (236 atoms): 782 s on 16 vCPUs (AMD EPYC).", "r²SCAN+rVV10 potentials and edges of a bulk crystal in our DFT code (14 atoms): 4 s on 16 vCPUs (AMD EPYC).", "HSE06 band edges of a bulk crystal in our DFT code (14 atoms): 11 s on 16 vCPUs (Intel Xeon).", "r²SCAN+rVV10 relaxation of a slab in our DFT code, 3 runs (40 to 236 atoms): 87 to 1,662 s each on 16 vCPUs (AMD EPYC, Intel Xeon).", "r²SCAN+rVV10 single point of a slab in our DFT code, 3 runs (40 to 236 atoms): 24 to 483 s each on 16 vCPUs (AMD EPYC)."]}